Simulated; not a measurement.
{"formula": "La2Rh3In", "space_group": "R-3m", "property": "plasma frequency and Fermi velocity", "method": {"name": "r²SCAN", "program": "The DFT code and BoltzTraP2 26.3.1", "known_error": "In our tests on 28 metals, its plasma frequencies missed the measured ones by 13% in the median and were mostly too high, most of all in the magnets Fe and FeSn, at 1.7 and 2.6 times the measured."}, "notes": ["BoltzTraP2 interpolated the bands from 489 irreducible k-points. The sums over the Fermi surface are at 300 K, without spin–orbit coupling. The plasma frequency is Drude's, unscreened. All electrons are taken to have one mean free path λ, which isn't calculated. Correlations that make electrons heavier are left out."], "values": {"plasma_frequency_eV": 3.4, "rms_fermi_velocity_1e5_m_per_s": 4.68, "resistivity_times_mean_free_path_1e-16_ohm_m2": 21.2, "lowest_plasma_frequency_eV": 3.28, "highest_plasma_frequency_eV": 3.63, "resistivity_times_mean_free_path_along_best_axis_1e-16_ohm_m2": 18.8, "resistivity_times_mean_free_path_along_worst_axis_1e-16_ohm_m2": 22.7}, "structure": {"cell": {"a": 5.875, "c": 12.347}, "sites": [["La", "6c", 0, 0, 0.3646], ["Rh", "9d", 0.5, 0, 0.5], ["In", "3a", 0, 0, 0]], "relaxed_in": "r²SCAN", "starting_structure": "a guess, made by putting other elements into a known structure and scaling its cell"}, "ground_state": {"method": "r²SCAN", "program": "dft", "energy_above_hull_meV_per_atom": 36, "magnetic_order": "none"}, "notes_on_the_results": {"notes": ["The plasma frequency is 3.28 eV in the ab plane and 3.63 along c, with a root mean square of 3.40. On their own k-mesh, these sums have 0.41 states per eV and atom at the Fermi level.", "The resistivity times λ is 22.7 × 10⁻¹⁶ Ω m² in the ab plane and 18.8 along c, with a harmonic mean of 21.2."]}, "run_times": {"this_property": ["r²SCAN single point with band energies, 2 runs (6 atoms, 500 k-points): 10 s (bands at 77 k-points) and 16 s (bands at 231 k-points) on 4 vCPUs (AMD EPYC).", "r²SCAN single point with band energies, 3 runs (6 atoms, 500 k-points): from 8 s (bands at 320 k-points) to 9 s (bands at 489 k-points) on 16 vCPUs (AMD EPYC), summing to 26 s.", "BoltzTraP2, band interpolation and Boltzmann transport, 3 runs (6 atoms, 4 bands): from 4 s (231 irreducible k-points) to 5 s (489 irreducible k-points) on 4 vCPUs (AMD EPYC), summing to 14 s.", "Together these used 9.6 vCPU-minutes."]}}